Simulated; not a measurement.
{"material": "Pnma PtSi(100) on C2/c PrNbO₄(010)", "family": "metals on semiconductors and insulators", "design": {"substrate": "PrNbO4", "film": "PtSi", "fit": 1}, "method": "One abrupt interface between two stoichiometric slabs in vacuum, at 0 K, with the film strained to the substrate. Indices are on the axes of each space group's standard setting. Each crystal was relaxed beforehand in r²SCAN+rVV10 in VASP. The learned potential PET-MAD ranked its faces and endings, and with D3 chose the arrangement, and but for magnetic metals and some other magnets set the film's thinning and inner displacements and each slab's far face, which DFT holds as they are. r²SCAN+rVV10 in our DFT code (PAW, 480 eV, dipole correction) relaxed up to 6 Å on each side of the interface, and the same atoms of each slab alone, for up to three pairs of endings. The values are those of the pair with the highest work of separation less the cost of its two cuts, which is the potential's less what the bare slabs gain in DFT. Band edges are those of the unstrained bulk crystals in HSE06, plus any spin–orbit shift from r²SCAN in VASP, lined up by the atoms' potentials in each slab's middle, and followed to the interface along any field there.", "check_against_measurements": {"summary": "The barriers were compared with published measurements on 249 pairs, whatever face was measured and with a pair's two barriers related by its measured gap, and were 0.45 eV off for electrons and 0.53 for holes (root mean square), with the largest misses on wide gaps. Their differences between two substrates under one metal beat predicting none, though for electrons only narrowly without the gaps of over 5 eV, but those between two metals on one substrate didn't: they were 0.44 eV off against 0.38, though 70% of those measured at 0.2 eV or more had the right sign. The works were compared with those of 62 pairs, mostly from liquid drops on ceramics or glass and then raised by 28% (the median by which the solid metals' calculated surface energies exceed their liquids' measured surface tensions), and were 0.76 J/m² too high on average, most of all on nitrides, SiC and diamond, and their differences were worse than predicting none (1.04 against 0.54 J/m²). The dipole is unchecked. Where two metals' barriers were calculated to differ by 0.65 eV or more, the measured difference was typically a third of that, so a ranking of metals is the calculation's, and may not hold in real contacts. The 25 electron barriers that were calculated at 0.6 eV or less, with 1.5 eV or more for holes, were 0.5 eV too low on average. About a fifth of the library was added after this comparison: most of its magnets, ordered alloys and semimetals, every crystal of over 24 atoms, and those with Pr, Nd or a noble gas. Eleven electron barriers with those metals, seven of them Cr's, were then 0.77 eV off, or 0.43 without Cr on BN, which was 2.2 eV too low. Three more were stopped unfinished.", "properties": {"electron barrier": {"bar": "missed, with an error in a change of substrate of 0.63 eV, against a bar of 0.40 and 1.31 for predicting no change", "least_change_taken_as_resolved": "0.65 eV"}, "hole barrier": {"bar": "missed, with an error in a change of substrate of 0.80 eV, against a bar of 0.40 and 1.71 for predicting no change", "least_change_taken_as_resolved": "0.8 eV"}}, "failed": {"a barrier's change between two metals on one substrate": "an error of 0.44 eV, against a bar of 0.40 and 0.38 for predicting no change", "work of separation": "an error in a change of 1.04 J/m², against a bar of 0.45 and 0.54 for predicting no change"}}, "known_limit": "Against measurements of liquid metals on crystals with a gap, this method's works of separation did worse than predicting no change. They are those of ideal, clean faces, and can be many times the measured ones, above all on diamond, SiC and nitrides.", "warnings": ["The 4f electrons of Pr are held in the core, as for a trivalent atom, by pslibrary's PAW files with an added f projector that was set by agreement with VASP.", "In real PrNbO₄, 4f levels can lie inside this gap, which may then be narrower by over 1 eV, with a higher valence edge, and neither code has them.", "Nothing tests how far the two crystals would react in time, or whether this interface could be grown. Other faces, endings or oxygen contents can give very different values."], "substrate": {"formula": "PrNbO4", "space_group": "C2/c", "lattice_lengths_A": [7.299, 11.378, 5.19], "face": "(010)", "cells_in_the_ending": 1, "outer_planes_before_relaxing": "O₂, PrNb at 1.0 Å, O₂ at 2.0 Å, O₂ at 2.7 Å", "on_the_relaxed_bare_face": "each element's outermost atom lies at a depth of 0.0 Å for O, 0.9 Å for Pr and 1.1 Å for Nb", "hse06_gap_eV": 5.24, "r2scan_rvv10_gap_without_spin_orbit_coupling_eV": 4.17, "spin_orbit_coupling_included": true, "bare_ionisation_energy_eV": 7.96, "bare_electron_affinity_eV": 2.72}, "film": {"formula": "PtSi", "space_group": "Pnma", "lattice_lengths_A": [5.611, 3.606, 5.932], "face": "(100)", "cells_in_the_ending": 1, "outer_planes_before_relaxing": "Si, Pt₂ at 1.0 Å, Si at 2.0 Å, Si at 2.8 Å", "on_the_relaxed_bare_face": "each element's outermost atom lies at a depth of 0.0 Å for Si and 0.8 Å for Pt", "note": "The lattice lengths are the unstrained crystal's, and the bare levels the strained film's.", "bare_work_function_eV": 5.06}, "fit": "4 cells of PtSi(100) on 3 of PrNbO₄(010), with [010] along [100], in 85.3 Å² and 224 atoms; the film is strained by +3.0% and −3.2% in the plane and −0.1% along its normal", "values": {"electron_barrier_eV": 0.78, "hole_barrier_eV": 4.46, "work_of_separation_J_per_m2": 1.06, "shortest_distance_across_A": 1.71, "interface_dipole_eV": 1.55}, "standard_errors": {}, "definitions": {"electron_barrier_eV": "The substrate's conduction edge less the Fermi level.", "hole_barrier_eV": "The Fermi level less the substrate's valence edge.", "work_of_separation_J_per_m2": "The energy to part the interface into two relaxed slabs, with the film still strained.", "shortest_distance_across_A": "The shortest distance between an atom of the substrate and one of the film.", "interface_dipole_eV": "How far joining raises the film's levels against the substrate's, from where a common vacuum level puts them."}, "search": ["the learned potential PET-MAD, with D3's dispersion, relaxed 32 placings, and has a work of separation of 1.10 J/m² for this one", "PrNbO₄ ends, before relaxing and in one cell of its face, in O₂, PrNb at 1.0 Å, O₂ at 2.0 Å, O₂ at 2.7 Å", "PtSi ends, before relaxing and in one cell of its face, in Si, Pt₂ at 1.0 Å, Si at 2.0 Å, Si at 2.8 Å", "the potential has no spin, and was given La in place of Pr"], "other_endings": [], "bonding": "shortest distance across 1.71 Å (Si–O, the film's atom first); contacts within 1.17 times their covalent radii and 0.7 Å of both atoms' shortest: Si–O 3.5 per nm² at 1.71–1.73 Å, Si–Pr 1.2 per nm² at 3.07 Å, Pt–Pr 4.7 per nm² at 3.27–3.69 Å", "structure": {"cell_A": [[-4.823, 5.478, 0.0], [-10.747, -5.478, 0.0], [0.0, 0.0, 50.4]], "symbols": "O O Pr Nb O O O O Nb Pr O O O O Pr Nb O O O O Nb Pr O O O O Pr Nb O O O O Nb Pr O O O O Pr Nb O O O O Nb Pr O O O O Pr Nb O O O O Nb Pr O O O O Pr Nb O O O O Nb Pr O O O O Pr Nb O O O O Nb Pr O O O O Pr Nb O O O O Nb Pr O O O O Pr Nb O O O O Nb Pr O O O O Pr Nb O O O O Nb Pr O O O O Pr Nb O O O O Nb Pr O O O O Pr Nb O O O O Nb Pr O O Si Pt Pt Si Si Pt Pt Si Si Pt Pt Si Si Pt Pt Si Si Pt Pt Si Si Pt Pt Si Si Pt Pt Si Si Pt Pt Si Si Pt Pt Si Si Pt Pt Si Si Pt Pt Si Si Pt Pt Si Si Pt Pt Si Si Pt Pt Si Si Pt Pt Si Si Pt Pt Si Si Pt Pt Si Si Pt Pt Si Si Pt Pt Si Si Pt Pt Si", "substrate_atoms": 144, "positions_from_the_learned_potential_A": [[-2.92, -1.05, 6.94], [-10.06, 1.07, 6.94], [-6.31, 2.74, 7.81], [-9.09, 0.01, 8.06], [-5.12, -1.26, 8.86], [-7.85, 1.27, 8.86], [-5.34, 1.33, 9.66], [-7.27, 4.15, 9.66], [-6.49, 0.0, 10.44], [-8.9, 2.74, 10.75], [-7.67, 0.82, 11.61], [-4.94, 4.66, 11.61], [-5.11, 1.91, 12.66], [-7.5, 3.57, 12.66], [-3.89, -0.0, 13.54], [-6.3, 2.74, 13.8], [-7.41, 1.43, 14.64], [-5.2, 4.05, 14.64], [-2.97, -1.43, 15.38], [-10.01, 1.43, 15.38], [-8.9, 2.74, 16.22], [-6.49, 0.0, 16.48], [-5.27, -1.91, 17.37], [-7.7, 1.91, 17.37], [-2.7, -0.83, 18.35], [-10.28, 0.83, 18.35], [-6.3, 2.74, 19.23], [-9.08, 0.0, 19.49], [-5.0, -1.31, 20.33], [-7.97, 1.31, 20.33], [-5.38, 1.31, 21.07], [-7.23, 4.16, 21.07], [-6.49, -0.0, 21.91], [-8.9, 2.74, 22.17], [-7.68, 0.83, 23.05], [-4.93, 4.65, 23.05], [-5.14, 1.88, 24.01], [-7.48, 3.52, 24.07], [-3.84, -0.01, 24.91], [-6.26, 2.71, 25.22], [-7.59, 1.5, 26.11], [-5.07, 3.97, 25.96], [-7.58, 4.05, 26.72], [-10.08, 1.4, 27.01], [-8.76, 2.73, 27.41], [-6.45, -0.09, 27.88], [-4.69, -1.55, 28.8], [-7.6, 1.91, 28.78], [-13.3, -1.05, 6.94], [-4.87, 1.07, 6.94], [-11.86, -2.73, 7.81], [-3.9, 0.01, 8.06], [-4.75, 4.21, 8.86], [-2.66, 1.27, 8.86], [-10.89, -4.15, 9.66], [-12.82, -1.32, 9.66], [-1.3, 0.0, 10.44], [-3.71, 2.74, 10.75], [-2.48, 0.82, 11.61], [-10.5, -0.82, 11.61], [-10.67, -3.57, 12.66], [-13.06, -1.91, 12.66], [-14.27, -0.0, 13.54], [-11.86, -2.74, 13.8], [-2.22, 1.43, 14.64], [-10.75, -1.43, 14.64], [-13.35, -1.43, 15.38], [-4.82, 1.43, 15.38], [-3.71, 2.74, 16.22], [-1.3, 0.0, 16.48], [-4.9, 3.57, 17.37], [-2.51, 1.91, 17.37], [-13.08, -0.83, 18.35], [-5.09, 0.83, 18.35], [-11.86, -2.74, 19.23], [-3.89, -0.0, 19.49], [-4.63, 4.16, 20.33], [-2.78, 1.31, 20.33], [-10.94, -4.16, 21.07], [-12.79, -1.31, 21.07], [-1.3, 0.0, 21.91], [-3.71, 2.74, 22.17], [-2.49, 0.83, 23.05], [-10.48, -0.83, 23.05], [-10.66, -3.51, 24.16], [-13.02, -1.9, 24.13], [-14.28, -0.01, 24.95], [-11.88, -2.72, 25.31], [-2.26, 1.45, 26.06], [-10.65, -1.48, 26.21], [-13.23, -1.45, 26.93], [-5.03, 1.4, 26.63], [-3.81, 2.7, 27.51], [-1.28, 0.04, 28.16], [-4.98, 3.53, 28.6], [-3.04, 1.49, 28.63], [-8.11, -1.05, 6.94], [-10.43, -4.41, 6.94], [-6.67, -2.73, 7.81], [-14.28, 0.01, 8.06], [-10.31, -1.26, 8.86], [-13.04, 1.27, 8.86], [-10.53, 1.33, 9.66], [-7.63, -1.32, 9.66], [-11.68, 0.0, 10.44], [-9.26, -2.73, 10.75], [-12.86, 0.82, 11.61], [-5.31, -0.82, 11.61], [-10.3, 1.91, 12.66], [-7.87, -1.91, 12.66], [-9.08, -0.0, 13.54], [-6.67, -2.74, 13.8], [-12.6, 1.43, 14.64], [-5.56, -1.43, 14.64], [-8.16, -1.43, 15.38], [-10.37, -4.05, 15.38], [-9.27, -2.74, 16.22], [-11.68, 0.0, 16.48], [-10.46, -1.91, 17.37], [-8.07, -3.57, 17.37], [-7.89, -0.83, 18.35], [-10.64, -4.65, 18.35], [-6.67, -2.74, 19.23], [-14.27, 0.0, 19.49], [-10.19, -1.31, 20.33], [-8.34, -4.16, 20.33], [-10.57, 1.31, 21.07], [-7.6, -1.31, 21.07], [-11.68, -0.0, 21.91], [-9.27, -2.74, 22.17], [-12.87, 0.83, 23.05], [-5.29, -0.83, 23.05], [-10.33, 1.92, 24.17], [-7.82, -1.9, 24.1], [-9.13, -0.01, 24.96], [-6.7, -2.72, 25.29], [-7.86, -3.99, 26.1], [-5.39, -1.56, 26.18], [-8.05, -1.39, 26.76], [-10.41, -4.18, 26.84], [-9.29, -2.77, 27.47], [-11.73, 0.04, 28.19], [-10.73, -2.25, 28.76], [-8.08, -3.39, 28.64], [-11.87, -0.43, 43.46], [-9.73, -0.93, 42.65], [-9.27, 2.1, 42.54], [-7.15, 1.56, 41.71], [-10.45, 0.82, 40.86], [-10.21, -1.47, 39.81], [-8.92, 2.53, 39.72], [-8.68, 0.26, 38.86], [-11.91, -0.42, 37.98], [-9.76, -0.88, 37.03], [-9.29, 1.97, 36.96], [-7.14, 1.5, 36.01], [-10.41, 0.83, 35.15], [-10.14, -1.44, 34.28], [-8.87, 2.57, 34.24], [-8.6, 0.28, 33.24], [-11.93, -0.55, 32.3], [-9.78, -0.89, 31.48], [-9.39, 1.97, 31.47], [-7.32, 1.69, 30.45], [-9.46, -3.17, 43.46], [-7.32, -3.67, 42.65], [-6.86, -0.64, 42.54], [-4.74, -1.18, 41.71], [-8.03, -1.92, 40.86], [-12.62, 1.26, 39.81], [-6.51, -0.21, 39.72], [-6.27, -2.48, 38.86], [-9.5, -3.16, 37.98], [-7.35, -3.62, 37.03], [-6.88, -0.77, 36.96], [-4.73, -1.24, 36.01], [-7.96, -1.87, 35.12], [-12.57, 1.33, 34.29], [-6.41, -0.18, 34.06], [-6.23, -2.47, 33.13], [-9.44, -3.15, 32.24], [-12.17, 1.61, 31.47], [-6.92, -0.56, 31.14], [-4.81, -1.36, 30.49], [-5.29, 0.94, 43.46], [-3.15, 0.44, 42.65], [-13.44, -2.01, 42.54], [-11.32, -2.55, 41.71], [-3.87, 2.18, 40.86], [-3.63, -0.1, 39.81], [-13.09, -1.58, 39.72], [-2.1, 1.62, 38.86], [-5.34, 0.95, 37.98], [-3.18, 0.49, 37.03], [-13.46, -2.14, 36.96], [-11.31, -2.61, 36.01], [-3.82, 2.21, 35.13], [-3.56, -0.05, 34.27], [-13.03, -1.54, 34.17], [-2.05, 1.62, 33.15], [-5.27, 0.93, 32.15], [-3.16, 0.18, 31.41], [-13.33, -2.22, 31.26], [-11.14, -2.51, 30.39], [-7.7, 3.68, 43.46], [-5.57, 3.18, 42.65], [-11.02, -4.75, 42.54], [-13.73, 0.19, 41.71], [-1.46, -0.55, 40.86], [-6.04, 2.63, 39.81], [-10.68, -4.32, 39.72], [-4.51, 4.36, 38.86], [-7.75, 3.69, 37.98], [-5.59, 3.22, 37.03], [-11.05, -4.88, 36.96], [-13.72, 0.13, 36.01], [-1.39, -0.52, 35.12], [-5.98, 2.67, 34.28], [-10.61, -4.27, 34.12], [-4.44, 4.4, 33.14], [-7.75, 3.56, 32.36], [-5.63, 3.18, 31.45], [-11.14, -4.69, 31.28], [-13.89, 0.0, 30.52]], "relaxed_positions_A": [[-2.92, -1.05, 6.94], [-10.06, 1.07, 6.94], [-6.31, 2.74, 7.81], [-9.09, 0.01, 8.06], [-5.12, -1.26, 8.86], [-7.85, 1.27, 8.86], [-5.34, 1.33, 9.66], [-7.27, 4.15, 9.66], [-6.49, 0.0, 10.44], [-8.9, 2.74, 10.75], [-7.67, 0.82, 11.61], [-4.94, 4.66, 11.61], [-5.11, 1.91, 12.66], [-7.5, 3.57, 12.66], [-3.89, 0.0, 13.54], [-6.3, 2.74, 13.8], [-7.41, 1.43, 14.64], [-5.2, 4.05, 14.64], [-2.97, -1.43, 15.38], [-10.01, 1.43, 15.38], [-8.9, 2.74, 16.22], [-6.49, 0.0, 16.48], [-5.27, -1.91, 17.37], [-7.7, 1.91, 17.37], [-2.7, -0.83, 18.35], [-10.28, 0.83, 18.35], [-6.3, 2.74, 19.23], [-9.08, 0.0, 19.49], [-5.0, -1.31, 20.33], [-7.97, 1.31, 20.33], [-5.38, 1.31, 21.07], [-7.23, 4.16, 21.07], [-6.49, 0.0, 21.91], [-8.9, 2.74, 22.17], [-7.68, 0.83, 23.05], [-4.93, 4.65, 23.05], [-5.13, 1.87, 23.96], [-7.48, 3.54, 24.02], [-3.84, -0.01, 24.9], [-6.26, 2.71, 25.16], [-7.58, 1.5, 26.04], [-5.1, 3.98, 25.91], [-7.6, 4.06, 26.7], [-10.09, 1.39, 26.89], [-8.76, 2.7, 27.36], [-6.44, -0.1, 27.84], [-4.71, -1.63, 28.73], [-7.64, 1.86, 28.72], [-13.3, -1.05, 6.94], [-4.87, 1.07, 6.94], [-11.86, -2.73, 7.81], [-3.9, 0.01, 8.06], [-4.75, 4.21, 8.86], [-2.66, 1.27, 8.86], [-10.89, -4.15, 9.66], [-12.82, -1.32, 9.66], [-1.3, 0.0, 10.44], [-3.71, 2.74, 10.75], [-2.48, 0.82, 11.61], [-10.5, -0.82, 11.61], [-10.67, -3.57, 12.66], [-13.06, -1.91, 12.66], [-14.27, 0.0, 13.54], [-11.86, -2.74, 13.8], [-2.22, 1.43, 14.64], [-10.75, -1.43, 14.64], [-13.35, -1.43, 15.38], [-4.82, 1.43, 15.38], [-3.71, 2.74, 16.22], [-1.3, 0.0, 16.48], [-4.9, 3.57, 17.37], [-2.51, 1.91, 17.37], [-13.08, -0.83, 18.35], [-5.09, 0.83, 18.35], [-11.86, -2.74, 19.23], [-3.89, 0.0, 19.49], [-4.63, 4.16, 20.33], [-2.78, 1.31, 20.33], [-10.94, -4.16, 21.07], [-12.79, -1.31, 21.07], [-1.3, 0.0, 21.91], [-3.71, 2.74, 22.17], [-2.49, 0.83, 23.05], [-10.48, -0.83, 23.05], [-10.66, -3.53, 24.1], [-13.05, -1.9, 24.05], [-14.28, -0.01, 24.94], [-11.89, -2.72, 25.23], [-2.22, 1.42, 26.0], [-10.67, -1.48, 26.1], [-13.25, -1.45, 26.81], [-5.03, 1.39, 26.59], [-3.83, 2.71, 27.48], [-1.3, 0.05, 28.1], [-5.01, 3.52, 28.56], [-3.06, 1.49, 28.57], [-8.11, -1.05, 6.94], [-10.43, -4.41, 6.94], [-6.67, -2.73, 7.81], [-14.28, 0.01, 8.06], [-10.31, -1.26, 8.86], [-13.04, 1.27, 8.86], [-10.53, 1.33, 9.66], [-7.63, -1.32, 9.66], [-11.68, 0.0, 10.44], [-9.26, -2.73, 10.75], [-12.86, 0.82, 11.61], [-5.31, -0.82, 11.61], [-10.3, 1.91, 12.66], [-7.87, -1.91, 12.66], [-9.08, 0.0, 13.54], [-6.67, -2.74, 13.8], [-12.6, 1.43, 14.64], [-5.56, -1.43, 14.64], [-8.16, -1.43, 15.38], [-10.37, -4.05, 15.38], [-9.27, -2.74, 16.22], [-11.68, 0.0, 16.48], [-10.46, -1.91, 17.37], [-8.07, -3.57, 17.37], [-7.89, -0.83, 18.35], [-10.64, -4.65, 18.35], [-6.67, -2.74, 19.23], [-14.27, 0.0, 19.49], [-10.19, -1.31, 20.33], [-8.34, -4.16, 20.33], [-10.57, 1.31, 21.07], [-7.6, -1.31, 21.07], [-11.68, 0.0, 21.91], [-9.27, -2.74, 22.17], [-12.87, 0.83, 23.05], [-5.29, -0.83, 23.05], [-10.33, 1.91, 24.08], [-7.84, -1.89, 24.04], [-9.13, -0.01, 24.93], [-6.69, -2.73, 25.22], [-7.86, -3.99, 26.04], [-5.4, -1.56, 26.1], [-8.06, -1.36, 26.7], [-10.38, -4.19, 26.85], [-9.29, -2.73, 27.44], [-11.81, 0.05, 28.05], [-10.69, -2.13, 28.71], [-8.08, -3.31, 28.59], [-11.85, -0.37, 43.38], [-9.72, -0.87, 42.57], [-9.25, 2.16, 42.46], [-7.14, 1.62, 41.63], [-10.43, 0.87, 40.78], [-10.19, -1.42, 39.73], [-8.91, 2.59, 39.65], [-8.66, 0.31, 38.79], [-11.9, -0.36, 37.9], [-9.74, -0.82, 36.95], [-9.28, 2.03, 36.89], [-7.12, 1.56, 35.94], [-10.48, 0.98, 35.07], [-10.21, -1.25, 34.25], [-8.89, 2.64, 34.17], [-8.58, 0.32, 33.18], [-11.9, -0.68, 32.19], [-9.7, -1.0, 31.48], [-9.35, 1.96, 31.44], [-7.29, 1.65, 30.4], [-9.44, -3.11, 43.38], [-7.31, -3.61, 42.57], [-6.84, -0.58, 42.46], [-4.72, -1.12, 41.63], [-8.02, -1.86, 40.78], [-12.6, 1.32, 39.73], [-6.5, -0.15, 39.65], [-6.25, -2.42, 38.79], [-9.49, -3.1, 37.9], [-7.33, -3.56, 36.95], [-6.87, -0.71, 36.89], [-4.71, -1.18, 35.94], [-8.01, -1.75, 35.05], [-12.64, 1.52, 34.21], [-6.41, -0.11, 34.02], [-6.25, -2.43, 32.99], [-9.33, -3.25, 32.16], [-12.1, 1.43, 31.34], [-6.86, -0.6, 31.08], [-4.75, -1.38, 30.42], [-5.27, 1.0, 43.38], [-3.14, 0.5, 42.57], [-13.42, -1.95, 42.46], [-11.3, -2.49, 41.63], [-3.85, 2.24, 40.78], [-3.61, -0.05, 39.73], [-13.08, -1.52, 39.65], [-2.08, 1.68, 38.79], [-5.32, 1.01, 37.9], [-3.16, 0.54, 36.95], [-13.45, -2.08, 36.89], [-11.29, -2.55, 35.94], [-3.84, 2.33, 35.04], [-3.59, 0.1, 34.2], [-13.04, -1.46, 34.12], [-2.02, 1.66, 33.02], [-5.17, 0.86, 32.13], [-3.11, 0.12, 31.32], [-13.29, -2.31, 31.1], [-11.08, -2.54, 30.32], [-7.68, 3.74, 43.38], [-5.55, 3.24, 42.57], [-11.01, -4.69, 42.46], [-13.72, 0.25, 41.63], [-1.44, -0.5, 40.78], [-6.02, 2.69, 39.73], [-10.66, -4.26, 39.65], [-4.49, 4.42, 38.79], [-7.73, 3.75, 37.9], [-5.58, 3.28, 36.95], [-11.03, -4.82, 36.89], [-13.7, 0.19, 35.94], [-1.41, -0.39, 35.03], [-6.03, 2.83, 34.25], [-10.61, -4.2, 34.05], [-4.39, 4.46, 33.0], [-7.67, 3.54, 32.3], [-5.57, 3.04, 31.45], [-11.08, -4.75, 31.15], [-13.83, -0.08, 30.36]], "largest_force_eV_per_A": 0.063}, "run_times": ["structure search with the learned potential PET-MAD and D3 (224 atoms): 403 s on 16 vCPUs (AMD EPYC).", "r²SCAN+rVV10 potentials and edges of a bulk crystal in our DFT code (12 atoms): 7 s on 16 vCPUs (AMD EPYC).", "HSE06 band edges of a bulk crystal in our DFT code (12 atoms): 40 s on 16 vCPUs (AMD EPYC).", "r²SCAN+rVV10 relaxation of a slab in our DFT code, 3 runs (80 to 224 atoms): 93 to 1,269 s each on 16 vCPUs (AMD EPYC, Intel Xeon).", "r²SCAN+rVV10 single point of a slab in our DFT code (224 atoms): 585 s on 60 vCPUs (AMD EPYC).", "r²SCAN+rVV10 single point of a slab in our DFT code, 2 runs (80 to 144 atoms): 123 to 271 s each on 16 vCPUs (AMD EPYC)."]}